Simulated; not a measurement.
{"series": "The (111) films of Ir (fcc)", "what_changes": "the thickness", "about": "These values are gathered from the members' own records, and the series may have further members that aren't given here. A pair of members is compared in the methods that have both. The methods disagree on it if two put it in opposite orders, each by more than any stated margin, and it's otherwise too close to tell if one is within that margin. Signs are counted likewise. A percentage is null where the mean size is within the margin. Agreement between methods doesn't show that they're right.", "quantities": [{"quantity": "the ballistic conductance per area along [10-1], in 1/(fΩ m²)", "methods_and_checks": [{"for": ["0.22 nm, of Ir"], "about": "Plane-wave DFT in VASP, for perfect, free-standing cuts through the crystal, relaxed in r²SCAN in their shortest repeat, and scaled to each other method's lattice. Sizes are nominal. The ballistic conductance counts the open channels at 300 K, and isn't a resistivity. It hasn't been checked against measurements."}, {"for": ["0.44 nm, of Ir2", "0.67 nm, of Ir3", "0.89 nm, of Ir4", "1.11 nm, of Ir5", "1.33 nm, of Ir6", "1.78 nm, of Ir8", "2.22 nm, of Ir10", "3.11 nm, of Ir14", "4.00 nm, of Ir18", "5.12 nm, of Ir23"], "about": "Plane-wave DFT in VASP, for perfect, free-standing cuts through the crystal, relaxed in r²SCAN in their shortest repeat, and scaled to each other method's lattice. PBEsol+SOC has spin–orbit coupling. Sizes are nominal. The ballistic conductance counts the open channels at 300 K, and isn't a resistivity. It hasn't been checked against measurements."}], "members": [{"member": "0.22 nm, of Ir", "note": "The density hadn't fully settled in the relaxation's last step, so the structure and the moments that are listed with it are less sure. It has moments in r²SCAN, unlike the bulk in these runs. r²SCAN tends to overestimate a metal's moments, so they may be too large or spurious.", "r²SCAN": 3.09, "PBEsol": 3.67, "RPBE": 3.27}, {"member": "0.44 nm, of Ir2", "r²SCAN": 2.17, "PBEsol": 2.25, "RPBE": 2.17, "PBEsol+SOC": 2.07}, {"member": "0.67 nm, of Ir3", "r²SCAN": 2.15, "PBEsol": 2.19, "RPBE": 2.12, "PBEsol+SOC": 2.02}, {"member": "0.89 nm, of Ir4", "r²SCAN": 1.71, "PBEsol": 1.69, "RPBE": 1.68, "PBEsol+SOC": 1.57}, {"member": "1.11 nm, of Ir5", "note": "The largest moment in r²SCAN was 0.16 μB in the relaxation, and 0.00 μB in a final run from those moments, with a narrower smearing and denser k-points, so the moments are unsure.", "r²SCAN": 1.84, "PBEsol": 1.87, "RPBE": 1.82, "PBEsol+SOC": 1.77}, {"member": "1.33 nm, of Ir6", "r²SCAN": 1.82, "PBEsol": 1.83, "RPBE": 1.78, "PBEsol+SOC": 1.7}, {"member": "1.78 nm, of Ir8", "r²SCAN": 1.78, "PBEsol": 1.77, "RPBE": 1.73, "PBEsol+SOC": 1.69}, {"member": "2.22 nm, of Ir10", "r²SCAN": 1.82, "PBEsol": 1.83, "RPBE": 1.78, "PBEsol+SOC": 1.7}, {"member": "3.11 nm, of Ir14", "r²SCAN": 1.77, "PBEsol": 1.78, "RPBE": 1.75, "PBEsol+SOC": 1.7}, {"member": "4.00 nm, of Ir18", "note": "A start with moments didn't settle or gave no result, so a lower magnetic state may be missed.", "r²SCAN": 1.77, "PBEsol": 1.78, "RPBE": 1.74, "PBEsol+SOC": 1.69}, {"member": "5.12 nm, of Ir23", "r²SCAN": 1.74, "PBEsol": 1.76, "RPBE": 1.71, "PBEsol+SOC": 1.66}], "agreement": {"margin": 0.06, "all methods": {"on_each_member's_sign": {"agree": 11, "disagree": 0}, "on_each_pair's_order": {"agree": 32, "disagree": 0, "too_close_to_tell": 23}}, "PBEsol against r²SCAN": {"on_each_member's_sign": {"agree": 11, "disagree": 0}, "on_each_pair's_order": {"agree": 35, "disagree": 0, "too_close_to_tell": 20}, "mean_difference": 0.0691, "mean_absolute_difference_as_percent_of_the_mean_size": 3.8, "mean_absolute_difference_in_changes_between_members_as_percent_of_their_mean_size": 35.2}, "RPBE against r²SCAN": {"on_each_member's_sign": {"agree": 11, "disagree": 0}, "on_each_pair's_order": {"agree": 34, "disagree": 0, "too_close_to_tell": 21}, "mean_difference": -0.01, "mean_absolute_difference_as_percent_of_the_mean_size": 2.2, "mean_absolute_difference_in_changes_between_members_as_percent_of_their_mean_size": 14.0}, "PBEsol+SOC against r²SCAN": {"on_each_member's_sign": {"agree": 10, "disagree": 0}, "on_each_pair's_order": {"agree": 23, "disagree": 0, "too_close_to_tell": 22}, "mean_difference": -0.1, "mean_absolute_difference_as_percent_of_the_mean_size": 5.4, "mean_absolute_difference_in_changes_between_members_as_percent_of_their_mean_size": 18.3}}}, {"quantity": "the ballistic conductance per area along [1-21], in 1/(fΩ m²)", "methods_and_checks": [{"for": ["0.22 nm, of Ir"], "about": "Plane-wave DFT in VASP, for perfect, free-standing cuts through the crystal, relaxed in r²SCAN in their shortest repeat, and scaled to each other method's lattice. Sizes are nominal. The ballistic conductance counts the open channels at 300 K, and isn't a resistivity. It hasn't been checked against measurements."}, {"for": ["0.44 nm, of Ir2", "0.67 nm, of Ir3", "0.89 nm, of Ir4", "1.11 nm, of Ir5", "1.33 nm, of Ir6", "1.78 nm, of Ir8", "2.22 nm, of Ir10", "3.11 nm, of Ir14", "4.00 nm, of Ir18", "5.12 nm, of Ir23"], "about": "Plane-wave DFT in VASP, for perfect, free-standing cuts through the crystal, relaxed in r²SCAN in their shortest repeat, and scaled to each other method's lattice. PBEsol+SOC has spin–orbit coupling. Sizes are nominal. The ballistic conductance counts the open channels at 300 K, and isn't a resistivity. It hasn't been checked against measurements."}], "members": [{"member": "0.22 nm, of Ir", "note": "The density hadn't fully settled in the relaxation's last step, so the structure and the moments that are listed with it are less sure. It has moments in r²SCAN, unlike the bulk in these runs. r²SCAN tends to overestimate a metal's moments, so they may be too large or spurious.", "r²SCAN": 3.02, "PBEsol": 3.57, "RPBE": 3.2}, {"member": "0.44 nm, of Ir2", "r²SCAN": 2.11, "PBEsol": 2.18, "RPBE": 2.1, "PBEsol+SOC": 2.04}, {"member": "0.67 nm, of Ir3", "r²SCAN": 2.08, "PBEsol": 2.12, "RPBE": 2.06, "PBEsol+SOC": 1.97}, {"member": "0.89 nm, of Ir4", "r²SCAN": 1.64, "PBEsol": 1.62, "RPBE": 1.61, "PBEsol+SOC": 1.51}, {"member": "1.11 nm, of Ir5", "note": "The largest moment in r²SCAN was 0.16 μB in the relaxation, and 0.00 μB in a final run from those moments, with a narrower smearing and denser k-points, so the moments are unsure.", "r²SCAN": 1.77, "PBEsol": 1.8, "RPBE": 1.75, "PBEsol+SOC": 1.71}, {"member": "1.33 nm, of Ir6", "r²SCAN": 1.76, "PBEsol": 1.77, "RPBE": 1.72, "PBEsol+SOC": 1.63}, {"member": "1.78 nm, of Ir8", "r²SCAN": 1.72, "PBEsol": 1.7, "RPBE": 1.67, "PBEsol+SOC": 1.62}, {"member": "2.22 nm, of Ir10", "r²SCAN": 1.75, "PBEsol": 1.76, "RPBE": 1.72, "PBEsol+SOC": 1.63}, {"member": "3.11 nm, of Ir14", "r²SCAN": 1.7, "PBEsol": 1.71, "RPBE": 1.68, "PBEsol+SOC": 1.64}, {"member": "4.00 nm, of Ir18", "note": "A start with moments didn't settle or gave no result, so a lower magnetic state may be missed.", "r²SCAN": 1.71, "PBEsol": 1.71, "RPBE": 1.67, "PBEsol+SOC": 1.63}, {"member": "5.12 nm, of Ir23", "r²SCAN": 1.68, "PBEsol": 1.69, "RPBE": 1.65, "PBEsol+SOC": 1.61}], "agreement": {"margin": 0.06, "all methods": {"on_each_member's_sign": {"agree": 11, "disagree": 0}, "on_each_pair's_order": {"agree": 31, "disagree": 0, "too_close_to_tell": 24}}, "PBEsol against r²SCAN": {"on_each_member's_sign": {"agree": 11, "disagree": 0}, "on_each_pair's_order": {"agree": 35, "disagree": 0, "too_close_to_tell": 20}, "mean_difference": 0.0627, "mean_absolute_difference_as_percent_of_the_mean_size": 3.7, "mean_absolute_difference_in_changes_between_members_as_percent_of_their_mean_size": 34.0}, "RPBE against r²SCAN": {"on_each_member's_sign": {"agree": 11, "disagree": 0}, "on_each_pair's_order": {"agree": 33, "disagree": 0, "too_close_to_tell": 22}, "mean_difference": -0.01, "mean_absolute_difference_as_percent_of_the_mean_size": 2.2, "mean_absolute_difference_in_changes_between_members_as_percent_of_their_mean_size": 13.7}, "PBEsol+SOC against r²SCAN": {"on_each_member's_sign": {"agree": 10, "disagree": 0}, "on_each_pair's_order": {"agree": 23, "disagree": 0, "too_close_to_tell": 22}, "mean_difference": -0.093, "mean_absolute_difference_as_percent_of_the_mean_size": 5.2, "mean_absolute_difference_in_changes_between_members_as_percent_of_their_mean_size": 20.0}}}, {"quantity": "the excess energy over the bulk and any surplus element, for the nominal surface, as a mean of both faces, in J/m²", "methods_and_checks": [{"for": ["0.22 nm, of Ir"], "about": "Plane-wave DFT in VASP, for perfect, free-standing cuts through the crystal, relaxed in r²SCAN in their shortest repeat, and scaled to each other method's lattice. Sizes are nominal. The ballistic conductance counts the open channels at 300 K, and isn't a resistivity. It hasn't been checked against measurements."}, {"for": ["0.44 nm, of Ir2", "0.67 nm, of Ir3", "0.89 nm, of Ir4", "1.11 nm, of Ir5", "1.33 nm, of Ir6", "1.78 nm, of Ir8", "2.22 nm, of Ir10", "3.11 nm, of Ir14", "4.00 nm, of Ir18", "5.12 nm, of Ir23"], "about": "Plane-wave DFT in VASP, for perfect, free-standing cuts through the crystal, relaxed in r²SCAN in their shortest repeat, and scaled to each other method's lattice. PBEsol+SOC has spin–orbit coupling. Sizes are nominal. The ballistic conductance counts the open channels at 300 K, and isn't a resistivity. It hasn't been checked against measurements."}], "members": [{"member": "0.22 nm, of Ir", "note": "The density hadn't fully settled in the relaxation's last step, so the structure and the moments that are listed with it are less sure. It has moments in r²SCAN, unlike the bulk in these runs. r²SCAN tends to overestimate a metal's moments, so they may be too large or spurious.", "r²SCAN": 2.59, "PBEsol": 2.91, "RPBE": 2.22}, {"member": "0.44 nm, of Ir2", "r²SCAN": 2.52, "PBEsol": 2.71, "RPBE": 2.1}, {"member": "0.67 nm, of Ir3", "r²SCAN": 2.51, "PBEsol": 2.69, "RPBE": 2.09}, {"member": "0.89 nm, of Ir4", "r²SCAN": 2.47, "PBEsol": 2.63, "RPBE": 2.04}, {"member": "1.11 nm, of Ir5", "note": "The largest moment in r²SCAN was 0.16 μB in the relaxation, and 0.00 μB in a final run from those moments, with a narrower smearing and denser k-points, so the moments are unsure.", "r²SCAN": 2.5, "PBEsol": 2.68, "RPBE": 2.08}, {"member": "1.33 nm, of Ir6", "r²SCAN": 2.51, "PBEsol": 2.69, "RPBE": 2.09}, {"member": "1.78 nm, of Ir8", "r²SCAN": 2.5, "PBEsol": 2.66, "RPBE": 2.07}, {"member": "2.22 nm, of Ir10", "r²SCAN": 2.51, "PBEsol": 2.68, "RPBE": 2.08}, {"member": "3.11 nm, of Ir14", "r²SCAN": 2.51, "PBEsol": 2.68, "RPBE": 2.08}, {"member": "4.00 nm, of Ir18", "note": "A start with moments didn't settle or gave no result, so a lower magnetic state may be missed.", "r²SCAN": 2.52, "PBEsol": 2.68, "RPBE": 2.09}, {"member": "5.12 nm, of Ir23", "r²SCAN": 2.51, "PBEsol": 2.68, "RPBE": 2.08}], "agreement": {"margin": 0.03, "all methods": {"on_each_member's_sign": {"agree": 11, "disagree": 0}, "on_each_pair's_order": {"agree": 17, "disagree": 0, "too_close_to_tell": 38}}, "PBEsol against r²SCAN": {"on_each_member's_sign": {"agree": 11, "disagree": 0}, "on_each_pair's_order": {"agree": 17, "disagree": 0, "too_close_to_tell": 38}, "mean_difference": 0.185, "mean_absolute_difference_as_percent_of_the_mean_size": 7.4, "mean_absolute_difference_in_changes_between_members_as_percent_of_their_mean_size": null}, "RPBE against r²SCAN": {"on_each_member's_sign": {"agree": 11, "disagree": 0}, "on_each_pair's_order": {"agree": 17, "disagree": 0, "too_close_to_tell": 38}, "mean_difference": -0.421, "mean_absolute_difference_as_percent_of_the_mean_size": 16.7, "mean_absolute_difference_in_changes_between_members_as_percent_of_their_mean_size": null}}}]}